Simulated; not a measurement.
{"material": "R-3m PdCoO₂(0001) on R-3c Al₂O₃(0001)", "family": "metals on semiconductors and insulators", "design": {"substrate": "Al2O3", "film": "PdCoO2", "fit": 1}, "method": "One abrupt interface between two stoichiometric slabs in vacuum, at 0 K, with the film strained to the substrate. Indices are on the axes of each space group's standard setting. Each crystal was relaxed beforehand in r²SCAN+rVV10 in VASP. The learned potential PET-MAD ranked its faces and endings, and with D3 chose the arrangement, and but for magnetic metals and some other magnets set the film's thinning and inner displacements and each slab's far face, which DFT holds as they are. r²SCAN+rVV10 in our DFT code (PAW, 480 eV, dipole correction) relaxed up to 6 Å on each side of the interface, and the same atoms of each slab alone, for up to three pairs of endings. The values are those of the pair with the highest work of separation less the cost of its two cuts, which is the potential's less what the bare slabs gain in DFT. Band edges are those of the unstrained bulk crystals in HSE06, plus any spin–orbit shift from r²SCAN in VASP, lined up by the atoms' potentials in each slab's middle, and followed to the interface along any field there.", "check_against_measurements": {"summary": "The barriers were compared with published measurements on 249 pairs, whatever face was measured and with a pair's two barriers related by its measured gap, and were 0.45 eV off for electrons and 0.53 for holes (root mean square), with the largest misses on wide gaps. Their differences between two substrates under one metal beat predicting none, though for electrons only narrowly without the gaps of over 5 eV, but those between two metals on one substrate didn't: they were 0.44 eV off against 0.38, though 70% of those measured at 0.2 eV or more had the right sign. The works were compared with those of 62 pairs, mostly from liquid drops on ceramics or glass and then raised by 28% (the median by which the solid metals' calculated surface energies exceed their liquids' measured surface tensions), and were 0.76 J/m² too high on average, most of all on nitrides, SiC and diamond, and their differences were worse than predicting none (1.04 against 0.54 J/m²). The dipole is unchecked. Where two metals' barriers were calculated to differ by 0.65 eV or more, the measured difference was typically a third of that, so a ranking of metals is the calculation's, and may not hold in real contacts. The 25 electron barriers that were calculated at 0.6 eV or less, with 1.5 eV or more for holes, were 0.5 eV too low on average. About a fifth of the library was added after this comparison: most of its magnets, ordered alloys and semimetals, every crystal of over 24 atoms, and those with Pr, Nd or a noble gas. Eleven electron barriers with those metals, seven of them Cr's, were then 0.77 eV off, or 0.43 without Cr on BN, which was 2.2 eV too low. Three more were stopped unfinished.", "properties": {"electron barrier": {"bar": "missed, with an error in a change of substrate of 0.63 eV, against a bar of 0.40 and 1.31 for predicting no change", "least_change_taken_as_resolved": "0.65 eV"}, "hole barrier": {"bar": "missed, with an error in a change of substrate of 0.80 eV, against a bar of 0.40 and 1.71 for predicting no change", "least_change_taken_as_resolved": "0.8 eV"}}, "failed": {"a barrier's change between two metals on one substrate": "an error of 0.44 eV, against a bar of 0.40 and 0.38 for predicting no change", "work of separation": "an error in a change of 1.04 J/m², against a bar of 0.45 and 0.54 for predicting no change"}}, "known_limit": "Against measurements of liquid metals on crystals with a gap, this method's works of separation did worse than predicting no change. They are those of ideal, clean faces, and can be many times the measured ones, above all on diamond, SiC and nitrides. Our DFT code often warns that a k-mesh, which is shifted off Γ, lacks the crystal's symmetry. For 107 bulk crystals with that warning, the HSE06 gaps were within 0.1 eV of VASP's. Its effect on the slabs is untested.", "warnings": ["Nothing tests how far the two crystals would react in time, or whether this interface could be grown. Other faces, endings or oxygen contents can give very different values."], "substrate": {"formula": "Al2O3", "space_group": "R-3c", "lattice_lengths_A": [4.749, 4.749, 12.952], "face": "(0001)", "cells_in_the_ending": 1, "outer_planes_before_relaxing": "Al, O₃ at 0.8 Å, Al at 1.7 Å, Al at 2.2 Å", "on_the_relaxed_bare_face": "each element's outermost atom lies at a depth of 0.0 Å for Al and 0.2 Å for O", "hse06_gap_eV": 8.2, "r2scan_rvv10_gap_without_spin_orbit_coupling_eV": 7.18, "spin_orbit_coupling_included": false, "bare_ionisation_energy_eV": 7.6, "bare_electron_affinity_eV": -0.6}, "film": {"formula": "PdCoO2", "space_group": "R-3m", "lattice_lengths_A": [2.817, 2.817, 17.74], "face": "(0001)", "cells_in_the_ending": 1, "outer_planes_before_relaxing": "Pd, O at 2.0 Å, Co at 3.0 Å", "on_the_relaxed_bare_face": "each element's outermost atom lies at a depth of 0.0 Å for Pd, 2.1 Å for O and 3.1 Å for Co", "note": "The lattice lengths are the unstrained crystal's, and the bare levels the strained film's.", "bare_work_function_eV": 4.7}, "fit": "3 cells of PdCoO₂(0001) on 1 of Al₂O₃(0001), with [10-10] along [1-210], in 19.5 Å² and 64 atoms; the film is strained by −2.7% and −2.7% in the plane and +1.3% along its normal", "values": {"electron_barrier_eV": 3.72, "hole_barrier_eV": 4.48, "work_of_separation_J_per_m2": 2.48, "shortest_distance_across_A": 2.29, "interface_dipole_eV": 1.58}, "standard_errors": {}, "definitions": {"electron_barrier_eV": "The substrate's conduction edge less the Fermi level.", "hole_barrier_eV": "The Fermi level less the substrate's valence edge.", "work_of_separation_J_per_m2": "The energy to part the interface into two relaxed slabs, with the film still strained.", "shortest_distance_across_A": "The shortest distance between an atom of the substrate and one of the film.", "interface_dipole_eV": "How far joining raises the film's levels against the substrate's, from where a common vacuum level puts them."}, "search": ["the learned potential PET-MAD, with D3's dispersion, relaxed 32 placings of 2 pairs of endings, and has a work of separation of 2.57 J/m² for this one", "Al₂O₃ ends, before relaxing and in one cell of its face, in Al, O₃ at 0.8 Å, Al at 1.7 Å, Al at 2.2 Å", "PdCoO₂ ends, before relaxing and in one cell of its face, in Pd, O at 2.0 Å, Co at 3.0 Å"], "other_endings": ["in the same DFT with PdCoO₂ ending in O, Co at 1.0 Å, O at 1.9 Å, which ranks 0.89 J/m² behind: electron barrier 7.06 eV, hole barrier 1.13 eV, dipole +1.43 eV and work of separation 1.62 J/m², with a bare work function of 7.89 eV for PdCoO₂ and O–Al nearest across (its joined cell's furthest atom, of Al, moved 0.29 Å)"], "bonding": "shortest distance across 2.29 Å (Pd–O, the film's atom first); contacts within 1.17 times their covalent radii and 0.7 Å of both atoms' shortest: Pd–O 15.4 per nm² at 2.29 Å, Pd–Al 15.4 per nm² at 2.44 Å", "structure": {"cell_A": [[4.749, 0.0, 0.0], [-2.375, 4.113, 0.0], [0.0, 0.0, 40.96]], "symbols": "Al O O O Al Al O O O Al Al O O O Al Al O O O Al Al O O O Al Al O O O Al Al O O O Al Al O O O Al O Co O Pd O Co O Pd O Co O Pd O Co O Pd O Co O Pd O Co O Pd", "substrate_atoms": 40, "positions_from_the_learned_potential_A": [[0.0, 2.74, 6.74], [0.8, 1.27, 6.94], [3.25, 0.06, 6.93], [3.07, 2.78, 6.93], [2.37, 1.37, 7.82], [2.37, 4.11, 8.08], [1.64, 0.09, 9.08], [3.85, 1.37, 9.08], [1.63, 2.65, 9.08], [0.0, 2.74, 9.96], [2.37, 1.37, 10.41], [0.73, 4.0, 11.26], [-1.45, 2.74, 11.26], [0.73, 1.48, 11.26], [2.37, 4.11, 12.1], [0.0, 2.74, 12.58], [1.65, 2.85, 13.42], [-0.92, 4.11, 13.42], [4.02, 1.26, 13.42], [2.37, 1.37, 14.26], [0.0, 0.0, 14.74], [3.1, 2.63, 15.58], [0.92, 1.37, 15.58], [3.1, 0.11, 15.58], [-0.0, 2.74, 16.41], [2.37, 1.37, 16.9], [-0.73, 1.48, 17.73], [1.45, 2.74, 17.73], [-0.73, 4.0, 17.73], [4.75, 0.0, 18.56], [-0.0, 2.74, 19.05], [0.74, 1.27, 19.91], [3.28, 0.01, 19.91], [3.1, 2.84, 19.91], [2.37, 1.37, 20.87], [-0.0, 0.0, 21.14], [1.57, 0.09, 22.04], [3.88, 1.32, 22.04], [1.67, 2.71, 22.04], [0.0, 2.74, 22.55], [2.38, 1.36, 34.22], [1.59, 2.73, 33.32], [0.79, 4.1, 32.3], [0.79, 4.1, 30.34], [0.79, 4.1, 28.34], [2.37, 1.36, 27.35], [1.58, 2.74, 26.37], [1.65, 2.74, 24.34], [0.0, 2.73, 34.22], [-0.79, 4.1, 33.32], [0.79, 1.36, 32.3], [0.79, 1.36, 30.34], [0.79, 1.37, 28.34], [-0.0, 2.73, 27.35], [-0.79, 4.1, 26.37], [1.55, 0.06, 24.35], [2.38, 4.1, 34.22], [3.96, 1.36, 33.32], [3.17, 2.73, 32.3], [3.17, 2.73, 30.34], [3.17, 2.73, 28.34], [2.37, 4.11, 27.35], [3.96, 1.36, 26.37], [3.92, 1.31, 24.34]], "relaxed_positions_A": [[0.0, 2.74, 6.74], [0.8, 1.27, 6.94], [3.25, 0.06, 6.93], [3.07, 2.78, 6.93], [2.37, 1.37, 7.82], [2.37, 4.11, 8.08], [1.64, 0.09, 9.08], [3.85, 1.37, 9.08], [1.63, 2.65, 9.08], [0.0, 2.74, 9.96], [2.37, 1.37, 10.41], [0.73, 4.0, 11.26], [-1.45, 2.74, 11.26], [0.73, 1.48, 11.26], [2.37, 4.11, 12.1], [0.0, 2.74, 12.58], [1.65, 2.85, 13.42], [-0.92, 4.11, 13.42], [4.02, 1.26, 13.42], [2.37, 1.37, 14.26], [0.0, 0.0, 14.74], [3.1, 2.63, 15.58], [0.92, 1.37, 15.58], [3.1, 0.11, 15.58], [0.0, 2.74, 16.41], [2.37, 1.37, 16.9], [-0.73, 1.48, 17.73], [1.45, 2.74, 17.73], [-0.73, 4.0, 17.73], [4.75, -0.0, 18.56], [0.0, 2.74, 19.05], [0.74, 1.27, 19.91], [3.28, 0.01, 19.91], [3.1, 2.83, 19.91], [2.37, 1.37, 20.88], [0.0, 0.0, 21.15], [1.57, 0.1, 22.05], [3.88, 1.31, 22.04], [1.67, 2.71, 22.05], [0.0, 2.74, 22.55], [2.38, 1.36, 34.24], [1.58, 2.73, 33.34], [0.79, 4.11, 32.32], [0.79, 4.11, 30.36], [0.79, 4.11, 28.35], [2.37, 1.36, 27.36], [1.58, 2.74, 26.36], [1.66, 2.74, 24.34], [0.0, 2.73, 34.24], [-0.79, 4.11, 33.34], [0.79, 1.36, 32.32], [0.79, 1.36, 30.36], [0.79, 1.36, 28.35], [-0.0, 2.73, 27.36], [-0.79, 4.1, 26.36], [1.55, 0.07, 24.34], [2.38, 4.1, 34.24], [3.96, 1.36, 33.34], [3.17, 2.73, 32.32], [3.16, 2.74, 30.36], [3.16, 2.73, 28.35], [2.37, 4.11, 27.36], [3.96, 1.37, 26.37], [3.92, 1.31, 24.34]], "largest_force_eV_per_A": 0.055}, "run_times": ["structure search with the learned potential PET-MAD and D3 (64 atoms): 118 s on 16 vCPUs (Intel Xeon).", "r²SCAN+rVV10 potentials and edges of a bulk crystal in our DFT code (10 atoms): 8 s on 16 vCPUs (AMD EPYC).", "HSE06 band edges of a bulk crystal in our DFT code (10 atoms): 20 s on 16 vCPUs (Intel Xeon).", "r²SCAN+rVV10 relaxation of a slab in our DFT code, 5 runs (24 to 64 atoms): 51 to 136 s each on 16 vCPUs (AMD EPYC).", "r²SCAN+rVV10 single point of a slab in our DFT code, 5 runs (24 to 64 atoms): 53 to 146 s each on 16 vCPUs (AMD EPYC, Intel Xeon)."]}